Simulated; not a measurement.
{"formula": "Ga4SnTe7", "space_group": "Pc", "property": "Bader charges", "method": {"name": "r²SCAN+rVV10, with Bader's analysis of the density", "program": "our DFT code", "known_error": "In our tests on over 100 crystals, our DFT code's and VASP's mean charges of an element differed by 0.01 e in the median, and by about 0.3 e at most, in perchlorates, where our DFT code's match a calculation with all the electrons."}, "notes": ["Sites are numbered by element in the order of the structure's list, and are given only where an element's atoms differ by 0.05 e or more.", "A Bader charge is not an oxidation state: in a salt it's usually smaller, and in an alloy it also counts how the atoms share the space.", "Our own script averages the atoms' charges, and gives any maximum of the density on a bond between two like atoms of a non-metal or metalloid to those atoms.", "The values leave out spin–orbit coupling.", "The remaining notes are on the crystal's structure and ground state.", "The gap in r²SCAN+rVV10 is typically 20 to 30% too narrow, by our tests.", "With spin–orbit coupling a gap in r²SCAN+rVV10 is usually too narrow, so it needn't be nearer the real one than the gap without."], "caution": "The crystal's structure or ground state is in some doubt; see the notes after the results.", "values": {"mean_charges_e": {"Ga": 0.68, "Sn": 0.7, "Te": -0.49}, "charges_of_unlike_sites_e": {"Te1": -0.47, "Te2": -0.45, "Te3": -0.51, "Te4": -0.47, "Te5": -0.48, "Te6": -0.51, "Te7": -0.52}, "mean_basin_volumes_Å3": {"Ga": 17.9, "Sn": 36.1, "Te": 41.6}}, "structure": {"cell": {"a": 8.204, "b": 7.231, "c": 14.153, "beta": 107.3}, "sites": [["Ga", "2a", 0, 0.0647, 0], ["Ga", "2a", 0.2492, 0.422, 0.5067], ["Ga", "2a", 0.3742, 0.2462, 0.2438], ["Ga", "2a", 0.5014, 0.0746, 0.0039], ["Sn", "2a", 0.8479, 0.3557, 0.1941], ["Te", "2a", 0.0914, 0.0521, 0.1946], ["Te", "2a", 0.2083, 0.2473, 0.921], ["Te", "2a", 0.378, 0.4116, 0.696], ["Te", "2a", 0.4908, 0.2687, 0.4407], ["Te", "2a", 0.6126, 0.0474, 0.1987], ["Te", "2a", 0.7274, 0.2736, 0.9544], ["Te", "2a", 0.9504, 0.2727, 0.4311]], "relaxed_in": "r²SCAN+rVV10", "starting_structure": "a guess, made by putting other elements into another crystal's structure, and relaxing or resizing it with learned potentials"}, "ground_state": {"method": "r²SCAN+rVV10", "program": "our DFT code", "energy_above_hull_meV_per_atom": 14, "magnetic_order": "none"}, "notes_on_the_results": {"notes": ["The remaining notes are on the crystal's structure and ground state.", "The ground state's band edges weren't searched for again with spin–orbit coupling, so its gap with that may be too wide."]}, "run_times": {"this_property": ["Our DFT code, r²SCAN+rVV10 single point with Bader charges (24 atoms, 48 k-points): 62 s on 16 vCPUs (AMD EPYC)."]}}